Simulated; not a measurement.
{"series": "Pt clusters on Ru(0001)", "what_changes": "the number of atoms", "about": "These values are gathered from the members' own records, and the series may have further members that aren't given here. A pair of members is compared in the methods that have both. The methods disagree on it if two put it in opposite orders, each by more than any stated margin, and it's otherwise too close to tell if one is within that margin. Signs are counted likewise. A percentage is null where the mean size is within the margin. Agreement between methods doesn't show that they're right.", "quantities": [{"quantity": "heaped less flat, for the whole cluster (positive if flat is lower), in eV", "methods_and_checks": ["Slab DFT in our DFT code, on the lowest flat and heaped clusters that a search with learned potentials and DFT found. Each semilocal method relaxed those, and any hybrid's or VASP's values are single points. A positive binding is a gain. One that breaks or much stretches a bond of the slab counts as reacted, and is used only where no other was found, or where most clusters react. A cluster is heaped if an atom sits on top of others, or stands over 1.2 Å above one and clearly further from the slab, so an upright one counts. Any other is called flat, and can be tilted, puckered or even three-dimensional. Either may be a saddle. This method missed our own marks against measurements. In r²SCAN+rVV10, dimers' binding on metals had a median error of 47% (0.09 eV; always guessing the measured median gives 34%), too strong in 6 of 14, with the right sign in 10 of 11 changes over 0.1 eV. Lone atoms' binding, nearly all on metals, had a median error of 26% (0.53 eV; always guessing the measured median gives 15%), too strong in 21 of 26, with the right sign in 48 of 62 changes over 0.1 eV. Whether the flat cluster of six is the lower gave the observed wetting in 50 of 59 pairs, and wrongly said 'wets' in 9 and 'does not wet' in 0, while guessing that metals alone are wetted gets 50. No nitride, silica or passivated face was among these. The search can miss a form's lowest cluster, and the slab, its mesh or a sheet's cell can be too small. A search of twice the effort from another seed, on 25 random pairs whose surface mostly stays intact, ended over 0.1 eV lower for 8 of 129 structures and as much higher for 1 (by at most 1.2 eV, or 11% of that one's binding against free atoms). It found 6 forms that the first hadn't, and missed 3. With a denser mesh (and a metal one layer thicker) or a wider sheet, the binding per atom of 12 clusters of four against free atoms moved by at most 0.09 eV (2%). Heaped less flat moved by at most 0.11 eV (10% of its mean size), but for one case whose new search missed the lowest heap, by 2.0 eV."], "members": [{"member": "2 atoms", "note": "Its own record lists doubts.", "r²SCAN+rVV10": 2.85, "RPBE": 2.21, "PBEsol": 2.83}, {"member": "3 atoms", "note": "Its own record lists doubts.", "r²SCAN+rVV10": 2.0, "RPBE": 1.57, "PBEsol": 1.96}, {"member": "4 atoms", "note": "Its own record lists doubts.", "r²SCAN+rVV10": 1.21, "RPBE": 0.92, "PBEsol": 1.14}, {"member": "5 atoms", "note": "Its own record lists doubts.", "r²SCAN+rVV10": 1.33, "RPBE": 1.04, "PBEsol": 1.31}, {"member": "6 atoms", "note": "Its own record lists doubts.", "r²SCAN+rVV10": 1.5, "RPBE": 1.32, "PBEsol": 1.5}], "agreement": {"margin": 0.05, "all methods": {"on_each_member's_sign": {"agree": 5, "disagree": 0}, "on_each_pair's_order": {"agree": 10, "disagree": 0}}, "RPBE against r²SCAN+rVV10": {"on_each_member's_sign": {"agree": 5, "disagree": 0}, "on_each_pair's_order": {"agree": 10, "disagree": 0}, "mean_difference": -0.366, "mean_absolute_difference_as_percent_of_the_mean_size": 20.6, "mean_absolute_difference_in_changes_between_members_as_percent_of_their_mean_size": 26.8}, "PBEsol against r²SCAN+rVV10": {"on_each_member's_sign": {"agree": 5, "disagree": 0}, "on_each_pair's_order": {"agree": 10, "disagree": 0}, "mean_difference": -0.03, "mean_absolute_difference_as_percent_of_the_mean_size": 1.7, "mean_absolute_difference_in_changes_between_members_as_percent_of_their_mean_size": 4.1}}}, {"quantity": "binding of the last atom, against a lone adatom, in eV", "methods_and_checks": ["Slab DFT in our DFT code, on the lowest flat and heaped clusters that a search with learned potentials and DFT found. Each semilocal method relaxed those, and any hybrid's or VASP's values are single points. A positive binding is a gain. One that breaks or much stretches a bond of the slab counts as reacted, and is used only where no other was found, or where most clusters react. A cluster is heaped if an atom sits on top of others, or stands over 1.2 Å above one and clearly further from the slab, so an upright one counts. Any other is called flat, and can be tilted, puckered or even three-dimensional. Either may be a saddle. This method missed our own marks against measurements. In r²SCAN+rVV10, dimers' binding on metals had a median error of 47% (0.09 eV; always guessing the measured median gives 34%), too strong in 6 of 14, with the right sign in 10 of 11 changes over 0.1 eV. Lone atoms' binding, nearly all on metals, had a median error of 26% (0.53 eV; always guessing the measured median gives 15%), too strong in 21 of 26, with the right sign in 48 of 62 changes over 0.1 eV. Whether the flat cluster of six is the lower gave the observed wetting in 50 of 59 pairs, and wrongly said 'wets' in 9 and 'does not wet' in 0, while guessing that metals alone are wetted gets 50. No nitride, silica or passivated face was among these. The search can miss a form's lowest cluster, and the slab, its mesh or a sheet's cell can be too small. A search of twice the effort from another seed, on 25 random pairs whose surface mostly stays intact, ended over 0.1 eV lower for 8 of 129 structures and as much higher for 1 (by at most 1.2 eV, or 11% of that one's binding against free atoms). It found 6 forms that the first hadn't, and missed 3. With a denser mesh (and a metal one layer thicker) or a wider sheet, the binding per atom of 12 clusters of four against free atoms moved by at most 0.09 eV (2%). Heaped less flat moved by at most 0.11 eV (10% of its mean size), but for one case whose new search missed the lowest heap, by 2.0 eV."], "members": [{"member": "2 atoms", "note": "Its own record lists doubts.", "r²SCAN+rVV10": 0.24, "RPBE": 0.14, "PBEsol": 0.31}, {"member": "3 atoms", "note": "Its own record lists doubts.", "r²SCAN+rVV10": 0.6, "RPBE": 0.45, "PBEsol": 0.64}, {"member": "4 atoms", "note": "Its own record lists doubts.", "r²SCAN+rVV10": 0.26, "RPBE": 0.08, "PBEsol": 0.34}, {"member": "5 atoms", "note": "Its own record lists doubts.", "r²SCAN+rVV10": 0.62, "RPBE": 0.34, "PBEsol": 0.75}, {"member": "6 atoms", "note": "Its own record lists doubts.", "r²SCAN+rVV10": 0.94, "RPBE": 0.68, "PBEsol": 0.99}], "agreement": {"margin": 0.05, "all methods": {"on_each_member's_sign": {"agree": 5, "disagree": 0}, "on_each_pair's_order": {"agree": 8, "disagree": 1, "too_close_to_tell": 1}}, "RPBE against r²SCAN+rVV10": {"on_each_member's_sign": {"agree": 5, "disagree": 0}, "on_each_pair's_order": {"agree": 8, "disagree": 0, "too_close_to_tell": 2}, "mean_difference": -0.194, "mean_absolute_difference_as_percent_of_the_mean_size": 36.5, "mean_absolute_difference_in_changes_between_members_as_percent_of_their_mean_size": 26.7}, "PBEsol against r²SCAN+rVV10": {"on_each_member's_sign": {"agree": 5, "disagree": 0}, "on_each_pair's_order": {"agree": 8, "disagree": 0, "too_close_to_tell": 2}, "mean_difference": 0.074, "mean_absolute_difference_as_percent_of_the_mean_size": 13.9, "mean_absolute_difference_in_changes_between_members_as_percent_of_their_mean_size": 11.9}}}, {"quantity": "energy per atom over the bulk metal, in eV", "methods_and_checks": ["Slab DFT in our DFT code, on the lowest flat and heaped clusters that a search with learned potentials and DFT found. Each semilocal method relaxed those, and any hybrid's or VASP's values are single points. A positive binding is a gain. One that breaks or much stretches a bond of the slab counts as reacted, and is used only where no other was found, or where most clusters react. A cluster is heaped if an atom sits on top of others, or stands over 1.2 Å above one and clearly further from the slab, so an upright one counts. Any other is called flat, and can be tilted, puckered or even three-dimensional. Either may be a saddle. This method missed our own marks against measurements. In r²SCAN+rVV10, dimers' binding on metals had a median error of 47% (0.09 eV; always guessing the measured median gives 34%), too strong in 6 of 14, with the right sign in 10 of 11 changes over 0.1 eV. Lone atoms' binding, nearly all on metals, had a median error of 26% (0.53 eV; always guessing the measured median gives 15%), too strong in 21 of 26, with the right sign in 48 of 62 changes over 0.1 eV. Whether the flat cluster of six is the lower gave the observed wetting in 50 of 59 pairs, and wrongly said 'wets' in 9 and 'does not wet' in 0, while guessing that metals alone are wetted gets 50. No nitride, silica or passivated face was among these. The search can miss a form's lowest cluster, and the slab, its mesh or a sheet's cell can be too small. A search of twice the effort from another seed, on 25 random pairs whose surface mostly stays intact, ended over 0.1 eV lower for 8 of 129 structures and as much higher for 1 (by at most 1.2 eV, or 11% of that one's binding against free atoms). It found 6 forms that the first hadn't, and missed 3. With a denser mesh (and a metal one layer thicker) or a wider sheet, the binding per atom of 12 clusters of four against free atoms moved by at most 0.09 eV (2%). Heaped less flat moved by at most 0.11 eV (10% of its mean size), but for one case whose new search missed the lowest heap, by 2.0 eV."], "members": [{"member": "2 atoms", "note": "Its own record lists doubts.", "r²SCAN+rVV10": 0.41, "RPBE": 0.12, "PBEsol": 0.43}, {"member": "3 atoms", "note": "Its own record lists doubts.", "r²SCAN+rVV10": 0.25, "RPBE": -0.01, "PBEsol": 0.27}, {"member": "4 atoms", "note": "Its own record lists doubts.", "r²SCAN+rVV10": 0.25, "RPBE": 0.02, "PBEsol": 0.26}, {"member": "5 atoms", "note": "Its own record lists doubts.", "r²SCAN+rVV10": 0.18, "RPBE": -0.01, "PBEsol": 0.18}, {"member": "6 atoms", "note": "Its own record lists doubts.", "r²SCAN+rVV10": 0.08, "RPBE": -0.09, "PBEsol": 0.08}], "agreement": {"margin": 0.04, "all methods": {"on_each_member's_sign": {"agree": 1, "disagree": 1, "too_close_to_tell": 3}, "on_each_pair's_order": {"agree": 7, "disagree": 0, "too_close_to_tell": 3}}, "RPBE against r²SCAN+rVV10": {"on_each_member's_sign": {"agree": 1, "disagree": 1, "too_close_to_tell": 3}, "on_each_pair's_order": {"agree": 7, "disagree": 0, "too_close_to_tell": 3}, "mean_difference": -0.228, "mean_absolute_difference_as_percent_of_the_mean_size": 97.4, "mean_absolute_difference_in_changes_between_members_as_percent_of_their_mean_size": 42.5}, "PBEsol against r²SCAN+rVV10": {"on_each_member's_sign": {"agree": 5, "disagree": 0}, "on_each_pair's_order": {"agree": 9, "disagree": 0, "too_close_to_tell": 1}, "mean_difference": 0.01, "mean_absolute_difference_as_percent_of_the_mean_size": 4.3, "mean_absolute_difference_in_changes_between_members_as_percent_of_their_mean_size": 8.2}}}]}